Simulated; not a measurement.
{"property": "nucleation of a metal on a surface: a small cluster, flat against heaped", "metal": "Ag", "atoms": 6, "substrate": "bare rutile TiO₂(110)", "series": ["Ag clusters on bare rutile TiO₂(110), by the number of atoms", "Clusters of 6 atoms on bare rutile TiO₂(110), by the metal", "Clusters of 6 Ag atoms, by the substrate"], "slab": "The slab was cut from the bulk crystal, with 3 trilayers, of which the lowest is held. Its back has split water, which stands in for the crystal below. Its cell has 126 atoms. Binding on this face swings with the number of layers. The slab's highest filled level lies in its lower half, about 0.3 eV inside the upper half's gap.", "method": "Plane-wave PAW DFT, with a dipole correction, a 2×2 k-mesh and 0.03 eV of Gaussian smearing, from which the energies are extrapolated to none. r²SCAN+rVV10 (cutoff 570 eV) chose the structures. PBEsol (510 eV) and rev-vdW-DF2 (510 eV) relaxed those again wherever they give a value, with no wider search. All are on r²SCAN+rVV10's lattice. HSE06+D3(BJ) (510 eV) gives single points on r²SCAN+rVV10's structures. In the DFT code each final energy had a search for lower electronic states with collinear spins, which doesn't try every magnetic order. There is no spin–orbit, zero-point or thermal term, and no vibrations were calculated. The free atom is in each method's lowest state, which needn't be the real atom's.", "search": "The learned potentials PET-MAD-S v1.6.0 and PET-OMat-S v1.0.0 (with D3) and a third one relaxed 490 random, grown and altered starts, and any that split or came within 4.3 Å of its periodic image was dropped. r²SCAN+rVV10 at 450 eV on a 1×1 k-mesh shifted off Γ began to relax 21 of their low structures, and went on with 6, of which 3 had the full settings. A potential also chose some of the relaxations' steps, but every structure here ends on DFT's own forces (at most 0.06 eV/Å, or 0.08 in the other relaxed methods).", "definitions": "A cluster is heaped if an atom sits on top of others, or stands over 1.2 Å above one and clearly further from the slab, so an upright one counts. Any other is called flat, and can be tilted, puckered or even three-dimensional. Either may be a saddle. One under which a bond of the slab has parted counts apart, as reacted. Reactions, alloying and defects weren't searched for. But for their difference, the energies are of the lower of flat and heaped, and a positive binding is a gain.", "known_errors": "This method missed our own marks against measurements. In r²SCAN+rVV10, dimers' binding on metals had a median error of 47% (0.09 eV; always guessing the measured median gives 34%), too strong in 6 of 14, with the right sign in 10 of 11 changes over 0.1 eV. Lone atoms' binding, nearly all on metals, had a median error of 26% (0.53 eV; always guessing the measured median gives 15%), too strong in 21 of 26, with the right sign in 48 of 62 changes over 0.1 eV. Whether the flat cluster of six is the lower gave the observed wetting in 50 of 59 pairs, and wrongly said 'wets' in 9 and 'does not wet' in 0, while guessing that metals alone are wetted gets 50. No nitride, silica or passivated face was among these. A search of twice the effort from another seed, on 25 random pairs of this sort, ended over 0.1 eV lower for 8 of 129 structures and as much higher for 1 (by at most 1.2 eV, or 11% of that one's binding against free atoms). It found 6 forms that the first hadn't, and missed 3. With a denser mesh (and a metal one layer thicker) or a wider sheet, the binding per atom of 12 clusters of four against free atoms moved by at most 0.09 eV (2%). Heaped less flat moved by at most 0.11 eV (10% of its mean size), but for one case whose new search missed the lowest heap, by 2.0 eV.", "doubts": ["Some of these results are doubtful; see the notes after them."], "energies_eV": {"heaped less flat, for the whole cluster (positive if flat is lower)": {"r²SCAN+rVV10": -0.16, "PBEsol": -0.42, "rev-vdW-DF2": -0.27, "HSE06+D3(BJ)": -0.32}, "binding per atom, against lone adatoms": {"r²SCAN+rVV10": 1.05, "PBEsol": 1.08, "rev-vdW-DF2": 1.0, "HSE06+D3(BJ)": 1.18}, "binding of the last atom, against a lone adatom": {"r²SCAN+rVV10": 0.92, "PBEsol": 1.16, "rev-vdW-DF2": 0.88}, "energy per atom over the bulk metal": {"r²SCAN+rVV10": 1.05, "PBEsol": 1.07, "rev-vdW-DF2": 0.94}, "binding per atom, against free atoms": {"r²SCAN+rVV10": 2.12, "PBEsol": 2.02, "rev-vdW-DF2": 1.82, "HSE06+D3(BJ)": 1.88}, "binding against two clusters, of 4 and 2 atoms": {"r²SCAN+rVV10": 1.15, "PBEsol": 1.41, "rev-vdW-DF2": 1.13, "HSE06+D3(BJ)": 0.98}, "binding against two clusters, of 3 and 3 atoms": {"r²SCAN+rVV10": 0.84, "PBEsol": 0.78, "rev-vdW-DF2": 0.55}}, "agreement_on_the_sign": {"heaped less flat, for the whole cluster (positive if flat is lower)": "all 4 methods agree", "binding per atom, against lone adatoms": "all 4 methods agree"}, "structures_in_r²SCAN+rVV10": {"surface_cell_ang": [[10.97, 0.0], [3.31, 10.46]], "flat": {"shape": "planar", "raised_atoms": 0, "distances_between_neighbours_ang": [2.65, 2.66, 2.66, 2.68, 2.68, 2.81, 2.81, 2.89, 2.89], "each_atom's_nearest_in_the_slab_ang": ["O 2.42", "O 2.42", "O 2.45, O 2.67", "O 2.29", "O 2.45, O 2.68", "O 2.30"], "heights_over_the_clean_slab's_highest_atom_but_H_ang": [1.41, 1.41, 1.34, 1.3, 1.34, 1.3], "largest_move_of_a_slab_atom_but_H_ang": 0.13, "bader_charge_e": 1.42, "atoms'_Hirshfeld_moments_muB": [0.0, 0.0, 0.0, 0.0, 0.0, 0.0], "moment_of_the_cell_muB": -1.3, "work_function_eV": 3.86, "binding_within_the_cluster_lifted_off_and_frozen_eV": 8.24, "binding_of_that_frozen_cluster_to_the_slab_eV": 4.32, "distance_to_its_periodic_image_ang": 4.5, "atoms_from_its_middle_ang": ["Ag -1.16 0.64 0.06", "Ag 1.16 -0.63 0.06", "Ag 1.13 2.26 -0.01", "Ag 3.39 0.84 -0.05", "Ag -1.13 -2.26 -0.01", "Ag -3.39 -0.84 -0.05"], "nearest_slab_atoms_ang": ["O 4.30 -0.83 -1.33", "O -4.28 0.84 -1.33", "O 1.86 -2.50 -1.31", "O -1.85 2.51 -1.31", "O -0.51 -4.24 -1.29", "O 0.52 4.26 -1.29", "O -4.30 -1.63 -2.44", "O 0.47 1.88 -2.57", "O -0.44 -1.86 -2.58", "O 4.32 1.64 -2.44", "O -1.92 0.13 -2.58", "O 1.94 -0.11 -2.59", "Ti 2.38 1.76 -2.81", "Ti -2.36 -1.74 -2.81", "Ti 0.01 0.01 -2.86", "O -2.85 -3.61 -2.44", "O 2.87 3.63 -2.43", "Ti 0.74 -3.51 -2.47", "Ti -0.75 3.50 -2.47", "Ti 5.48 -0.01 -2.53", "Ti 3.11 -1.77 -2.48"]}, "heaped": {"shape": "three-dimensional", "raised_atoms": 2, "distances_between_neighbours_ang": [2.66, 2.66, 2.67, 2.67, 2.68, 2.73, 2.73, 2.77, 2.82, 3.33, 3.34], "each_atom's_nearest_in_the_slab_ang": ["O 2.19", "O 4.52", "O 2.19", "O 2.24", "O 2.23", "O 4.23"], "heights_over_the_clean_slab's_highest_atom_but_H_ang": [1.27, 3.27, 1.27, 1.3, 1.3, 2.89], "largest_move_of_a_slab_atom_but_H_ang": 0.09, "bader_charge_e": 1.41, "atoms'_Hirshfeld_moments_muB": [0.0, 0.0, 0.0, 0.0, 0.0, 0.0], "moment_of_the_cell_muB": -1.4, "work_function_eV": 3.27, "binding_within_the_cluster_lifted_off_and_frozen_eV": 8.33, "binding_of_that_frozen_cluster_to_the_slab_eV": 4.39, "distance_to_its_periodic_image_ang": 6.7, "atoms_from_its_middle_ang": ["Ag 1.81 -0.42 -0.61", "Ag 1.84 1.35 1.39", "Ag 0.15 1.85 -0.61", "Ag -2.50 -0.17 -0.59", "Ag -0.92 -2.33 -0.59", "Ag -0.38 -0.27 1.01"], "nearest_slab_atoms_ang": ["O 2.62 -2.03 -1.85", "O -1.15 3.11 -1.85", "O 0.24 -3.76 -1.85", "O -3.52 1.37 -1.85", "O 1.20 2.39 -2.97", "O 2.64 0.42 -2.97", "O -3.56 -1.09 -2.99", "O -2.11 -3.07 -2.99", "O -1.16 0.67 -3.04", "O 0.29 -1.31 -3.04", "Ti -1.64 -1.20 -3.34", "Ti 0.74 0.54 -3.38", "Ti 0.02 4.08 -3.01", "Ti 3.90 -1.21 -3.01", "Ti -4.79 0.56 -2.98", "Ti -0.91 -4.73 -2.98"]}}, "states_in_HSE06+D3(BJ)": {"flat": {"moment_of_the_cell_muB": -2.0, "work_function_eV": 3.64}, "heaped": {"moment_of_the_cell_muB": -1.5, "work_function_eV": 2.79}, "clean slab": {"band_edges_from_the_vacuum_on_a_2x2_mesh_through_Gamma_eV": [-8.27, -4.88]}, "D3's_part_of_heaped_less_flat_which_can_jump_with_coordination_eV": 0.43}, "lone_adatom": {"binding_against_the_free_atom_eV": {"r²SCAN+rVV10": 1.08, "PBEsol": 0.94, "rev-vdW-DF2": 0.82, "HSE06+D3(BJ)": 0.7}, "in_r²SCAN+rVV10": {"each_atom's_nearest_in_the_slab_ang": ["O 2.27, O 2.27, O 2.56"], "heights_over_the_clean_slab's_highest_atom_but_H_ang": [1.36], "largest_move_of_a_slab_atom_but_H_ang": 0.22, "bader_charge_e": 0.73, "atoms'_Hirshfeld_moments_muB": [0.0], "moment_of_the_cell_muB": 0.1, "work_function_eV": 3.93}}, "free_atom's_unpaired_electrons": {"r²SCAN+rVV10": 1.0, "PBEsol": 1.0, "rev-vdW-DF2": 1.0, "HSE06+D3(BJ)": 1.0}, "bulk_metal_cohesive_energy_eV": {"r²SCAN+rVV10": 3.17, "PBEsol": 3.09, "rev-vdW-DF2": 2.77}, "clean_slab_in_r²SCAN+rVV10": {"band_edges_from_the_vacuum_on_a_2x2_mesh_through_Gamma_eV": [-7.53, -5.3]}, "other_runs": "Those of the lone adatom, the clean slab and the other references are in this pair's record of two atoms, and each smaller cluster's in its own.", "notes_on_the_results": {"doubts": ["The program questioned the state or energy of the lone adatom in HSE06+D3(BJ) (excitonic_instability), the flat cluster in r²SCAN+rVV10 (unconfirmed_state), the flat cluster in HSE06+D3(BJ) (changed_filling, excitonic_instability, unconfirmed_state) and the heaped cluster in HSE06+D3(BJ) (excitonic_instability)."]}, "run_times": ["relaxations with a learned potential, and not DFT, 5 runs (132 atoms): 2 to 34 s each on one shared H100.", "search for a cluster's structures on the learned potential PET-MAD-S v1.6.0 (132 atoms): 1,049 s on 8 vCPUs (AMD EPYC).", "search for a cluster's structures on the learned potential PET-OMat-S v1.0.0 (132 atoms): 956 s on 8 vCPUs (AMD EPYC).", "r²SCAN+rVV10 points of a first look at a cluster, in the DFT code, 10 runs (132 atoms): 129 to 757 s each on 8 vCPUs (AMD EPYC, AMD EPYC 9755, Intel Xeon).", "r²SCAN+rVV10 points of a first look at a cluster (first steps chosen on PET-MAD-S v1.6.0, corrected to them), in the DFT code, 5 runs (132 atoms): 193 to 453 s each on 8 vCPUs (AMD EPYC, AMD EPYC 9755, Intel Xeon).", "r²SCAN+rVV10 points of a first look at a cluster (first steps chosen on PET-OMat-S v1.0.0, corrected to them), in the DFT code, 6 runs (132 atoms): 205 to 519 s each on 8 vCPUs (AMD EPYC, AMD EPYC 9755, Intel Xeon).", "r²SCAN+rVV10 points that relax a cluster (first steps chosen on PET-OMat-S v1.0.0, corrected to them), in the DFT code, 4 runs (132 atoms): 117 to 382 s each on 8 vCPUs (AMD EPYC).", "r²SCAN+rVV10 points that relax a cluster, in the DFT code, 2 runs (132 atoms): 1,562 to 2,938 s each on 8 vCPUs (AMD EPYC, Intel Xeon).", "r²SCAN+rVV10 points that relax a cluster, with the search for lower states, in the DFT code (132 atoms): 2,390 s on 16 vCPUs (AMD EPYC).", "r²SCAN+rVV10 points that relax a cluster, with the search for lower states (first steps chosen on PET-OMat-S v1.0.0, corrected to them), in the DFT code, 2 runs (132 atoms): 1,015 to 1,800 s each on 16 vCPUs (AMD EPYC, Intel Xeon).", "PBEsol points that relax a cluster, with the search for lower states, in the DFT code (132 atoms): 852 s on 16 vCPUs (Intel Xeon).", "rev-vdW-DF2 points that relax a cluster, with the search for lower states, in the DFT code (132 atoms): 823 s on 16 vCPUs (AMD EPYC).", "HSE06+D3(BJ) single point of a cluster on its slab, with the search for lower states, in the DFT code (132 atoms): 9,874 s on 32 vCPUs (AMD EPYC).", "r²SCAN+rVV10 single points of a cluster lifted off its slab, with the search for lower states, in the DFT code, 2 runs (6 atoms): 465 to 719 s each on 8 vCPUs (Intel Xeon).", "PBEsol points that relax a cluster, with the search for lower states (first steps chosen on PET-OMat-S v1.0.0, corrected to them), in the DFT code (132 atoms): 805 s on 16 vCPUs (Intel Xeon).", "rev-vdW-DF2 points that relax a cluster, with the search for lower states (first steps chosen on PET-OMat-S v1.0.0, corrected to them), in the DFT code (132 atoms): 1,063 s on 16 vCPUs (Intel Xeon).", "HSE06+D3(BJ) single point of a cluster on its slab, with the search for lower states, in the DFT code (132 atoms): 119 s on one H100."]}